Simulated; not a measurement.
{"material": "C2 BaTi₂O₅(10-1) on Pm-3m KMgF₃(110)", "family": "junctions of semiconductors and insulators", "design": {"substrate": "KMgF3", "film": "BaTi2O5", "fit": 1}, "method": "One abrupt interface between two stoichiometric slabs in vacuum, at 0 K, with the film strained to the substrate. Indices are on the axes of each space group's standard setting. Each crystal was relaxed beforehand in r²SCAN+rVV10 in VASP. The learned potential PET-MAD ranked its faces and endings, and with D3 chose the arrangement, and but for magnetic metals and some other magnets set the film's thinning and inner displacements and each slab's far face, which DFT holds as they are. r²SCAN+rVV10 in our DFT code (PAW, 480 eV, dipole correction) relaxed up to 6 Å on each side of the interface, and the same atoms of each slab alone, for up to three pairs of endings. The values are those of the pair with the highest work of separation less the cost of its two cuts, which is the potential's less what the bare slabs gain in DFT. Band edges are those of the unstrained bulk crystals in HSE06, plus any spin–orbit shift from r²SCAN in VASP, lined up by the atoms' potentials in each slab's middle, and followed to the interface along any field there.", "check_against_measurements": {"summary": "The valence offsets were compared with published measurements on 103 pairs, whatever face was measured, and the conduction offsets on 40, many of them derived from measured gaps. They were 0.91 and 0.93 eV off (root mean square). Half of the valence offsets were within 0.38 eV, but 19 missed by over 1 eV, and the worst by 3.9 eV. Sorted afterwards, those with a face that is said to be made neutral by a partly filled plane, or with a warning of a field, did no better than predicting no change, and those with a gap of over 6 eV were about 1.2 eV off. The work and the dipole are unchecked. About a fifth of the library was added after this comparison: most of its magnets, ordered alloys and semimetals, every crystal of over 24 atoms, and those with Pr, Nd or a noble gas.", "properties": {"valence offset": {"bar": "missed, with a mean error in a change of 0.92 eV, against a bar of 0.35 and 1.76 for predicting no change", "least_change_taken_as_resolved": "0.95 eV"}, "conduction offset": {"bar": "missed, with a mean error in a change of 0.70 eV, against a bar of 0.35 and 1.42 for predicting no change", "least_change_taken_as_resolved": "0.95 eV"}}}, "known_limit": "Our DFT code often warns that a k-mesh, which is shifted off Γ, lacks the crystal's symmetry. For 107 bulk crystals with that warning, the HSE06 gaps were within 0.1 eV of VASP's. Its effect on the slabs is untested.", "warnings": ["Nothing tests how far the two crystals would react in time, or whether this interface could be grown. Other faces, endings or oxygen contents can give very different values."], "caution": "Some of these results are doubtful; see the notes after them.", "substrate": {"formula": "KMgF3", "space_group": "Pm-3m", "lattice_lengths_A": [3.95, 3.95, 3.95], "face": "(110)", "cells_in_the_ending": 1, "outer_planes_before_relaxing": "F, KMgF at 1.4 Å, F₂ at 2.8 Å (the cut goes through a plane of F₂, and leaves it partly filled, with F)", "on_the_relaxed_bare_face": "each element's outermost atom lies at a depth of 0.0 Å for F, 1.0 Å for K and 1.3 Å for Mg", "hse06_gap_eV": 9.8, "r2scan_rvv10_gap_without_spin_orbit_coupling_eV": 8.41, "spin_orbit_coupling_included": false, "bare_ionisation_energy_eV": 10.48, "bare_electron_affinity_eV": 0.68}, "film": {"formula": "BaTi2O5", "space_group": "C2", "lattice_lengths_A": [16.893, 3.917, 9.405], "face": "(10-1)", "cells_in_the_ending": 1, "outer_planes_before_relaxing": "TiO₂, BaTi₂O₅ at 1.5 Å, BaTiO₃ at 2.8 Å (the cut goes through a plane of BaTi₂O₅, and leaves it partly filled, with TiO₂)", "on_the_relaxed_bare_face": "each element's outermost atom lies at a depth of 0.0 Å for O, 0.4 Å for Ti and 1.9 Å for Ba", "note": "The lattice lengths are the unstrained crystal's, and the bare levels the strained film's.", "hse06_gap_eV": 3.57, "r2scan_rvv10_gap_without_spin_orbit_coupling_eV": 2.47, "spin_orbit_coupling_included": true, "bare_ionisation_energy_eV": 7.05, "bare_electron_affinity_eV": 3.48}, "fit": "1 cell of BaTi₂O₅(10-1) on 3 of KMgF₃(110), with [010] along [001], in 66.2 Å² and 225 atoms; the film is strained by +0.8% and −3.6% in the plane and +1.0% along its normal", "values": {"valence_offset_eV": 3.35, "conduction_offset_eV": -2.88, "work_of_separation_J_per_m2": 1.42, "shortest_distance_across_A": 2.0, "interface_dipole_eV": -0.08, "alignment": "straddling (type I), with the lower conduction edge in BaTi₂O₅ and the higher valence edge in BaTi₂O₅"}, "standard_errors": {}, "definitions": {"valence_offset_eV": "The film's valence edge less the substrate's.", "conduction_offset_eV": "The film's conduction edge less the substrate's.", "work_of_separation_J_per_m2": "The energy to part the interface into two relaxed slabs, with the film still strained.", "shortest_distance_across_A": "The shortest distance between an atom of the substrate and one of the film.", "interface_dipole_eV": "How far joining raises the film's levels against the substrate's, from where a common vacuum level puts them."}, "search": ["the learned potential PET-MAD, with D3's dispersion, relaxed 48 placings of 3 pairs of endings, and has a work of separation of 1.53 J/m² for this one", "KMgF₃ ends, before relaxing and in one cell of its face, in F, KMgF at 1.4 Å, F₂ at 2.8 Å (the cut goes through a plane of F₂, and leaves it partly filled, with F)", "BaTi₂O₅ ends, before relaxing and in one cell of its face, in TiO₂, BaTi₂O₅ at 1.5 Å, BaTiO₃ at 2.8 Å (the cut goes through a plane of BaTi₂O₅, and leaves it partly filled, with TiO₂)", "BaTi₂O₅ is chiral, and the search may have laid it in either hand"], "other_endings": ["in the same DFT with BaTi₂O₅ ending in O, BaTi₂O₄ at 1.4 Å, BaTiO₃ at 2.7 Å, TiO₂ at 3.1 Å (the cut goes through a plane of BaTi₂O₅, and leaves it partly filled, with O), which ranks 0.12 J/m² behind: valence offset +3.50 eV, conduction offset −2.73 eV, dipole +0.52 eV and work of separation 1.14 J/m², with a bare ionisation energy of 7.49 eV for BaTi₂O₅ and O–Mg nearest across (its joined cell's furthest atom, of K, moved 0.38 Å)", "in the same DFT with BaTi₂O₅ ending in BaTiO₃, BaTiO₃ at 1.4 Å, TiO₂ at 1.7 Å, BaTi₂O₅ at 3.0 Å (the cut goes through a plane of BaTi₂O₅, and leaves it partly filled, with BaTiO₃), which ranks 0.37 J/m² behind: valence offset +4.12 eV, conduction offset −2.11 eV, dipole −0.55 eV and work of separation 1.05 J/m², with a bare ionisation energy of 5.81 eV for BaTi₂O₅ and Ti–F nearest across (its joined cell's furthest atom, of F, moved 2.59 Å; less sure, for a rearranged joined cell)"], "bonding": "shortest distance across 2.00 Å (Ti–F, the film's atom first); contacts within 1.17 times their covalent radii and 0.7 Å of both atoms' shortest: Ti–F 4.5 per nm² at 2.00–2.38 Å, O–Mg 3.0 per nm² at 2.01–2.03 Å, O–K 3.0 per nm² at 2.69–2.71 Å, Ba–F 3.0 per nm² at 2.85–2.89 Å", "structure": {"cell_A": [[3.95, 0.0, 0.0], [0.0, 16.758, 0.0], [0.0, 0.0, 56.0]], "symbols": "F K Mg F F F K Mg F F F K Mg F F F K Mg F F F K Mg F F F K Mg F F F K Mg F F F K Mg F F F K Mg F F F K Mg F F F K Mg F F F K Mg F F F K Mg F F F K Mg F F F K Mg F F F K Mg F F F K Mg F F F K Mg F F F K Mg F F F K Mg F F F K Mg F F O Ti O O Ba O Ti O Ba O O Ti O Ba O O Ti O Ti O O O O Ti O Ti O O Ba O Ti O Ba O O Ti O Ba O O Ti O Ti O O O O Ti O Ti O O Ba O Ti O Ba O O Ti O Ba O O Ti O Ti O O O O Ti O Ti O O Ba O Ti O Ba O O Ti O Ba O O Ti O Ti O O O O Ti O Ti O O Ba O Ti O Ba O O Ti O Ba O O Ti O Ti O O O O Ti", "substrate_atoms": 105, "positions_from_the_learned_potential_A": [[1.98, 4.19, 6.85], [0.0, 16.63, 7.85], [1.98, 2.84, 8.14], [0.0, 2.56, 8.03], [1.97, 1.27, 9.33], [1.97, 4.09, 9.59], [3.95, 2.76, 10.9], [1.98, 16.75, 10.86], [0.0, 0.01, 10.87], [1.98, 4.19, 12.28], [1.98, 1.4, 12.28], [0.0, 0.0, 13.67], [1.98, 2.79, 13.67], [0.0, 2.79, 13.67], [1.98, 1.4, 15.07], [1.98, 4.19, 15.07], [0.0, 2.79, 16.46], [1.98, 0.0, 16.46], [0.0, 0.0, 16.46], [1.98, 4.19, 17.86], [1.98, 1.4, 17.86], [0.0, 0.0, 19.26], [1.98, 2.79, 19.26], [0.0, 2.79, 19.26], [1.97, 1.39, 20.67], [1.97, 4.19, 20.65], [3.95, 2.78, 22.02], [1.97, 16.76, 22.06], [3.95, 16.72, 22.08], [1.97, 4.13, 23.41], [1.97, 1.32, 23.5], [3.94, 0.13, 25.01], [1.97, 2.74, 24.83], [3.95, 2.76, 24.71], [1.96, 4.21, 26.16], [1.98, 9.77, 6.85], [0.0, 5.45, 7.85], [1.98, 8.43, 8.14], [0.0, 8.15, 8.03], [1.97, 6.86, 9.33], [1.97, 9.68, 9.59], [3.95, 8.35, 10.9], [1.98, 5.58, 10.86], [0.0, 5.6, 10.87], [1.98, 9.78, 12.28], [1.98, 6.98, 12.28], [0.0, 5.59, 13.67], [1.98, 8.38, 13.67], [0.0, 8.38, 13.67], [1.98, 6.98, 15.07], [1.98, 9.78, 15.07], [0.0, 8.38, 16.46], [1.98, 5.59, 16.46], [0.0, 5.59, 16.46], [1.98, 9.78, 17.86], [1.98, 6.98, 17.86], [0.0, 5.59, 19.26], [1.98, 8.38, 19.26], [0.0, 8.38, 19.26], [1.97, 7.0, 20.68], [1.97, 9.82, 20.63], [3.95, 8.36, 22.02], [1.98, 5.58, 22.06], [0.0, 5.58, 22.06], [1.97, 9.66, 23.31], [1.98, 6.92, 23.52], [3.95, 5.37, 24.81], [1.98, 8.44, 24.83], [0.01, 8.17, 24.94], [1.99, 9.99, 25.91], [1.98, 15.36, 6.85], [0.0, 11.04, 7.85], [1.98, 14.02, 8.14], [0.0, 13.74, 8.03], [1.97, 12.44, 9.33], [1.97, 15.26, 9.59], [3.95, 13.93, 10.9], [1.98, 11.17, 10.86], [0.0, 11.18, 10.87], [1.98, 15.36, 12.28], [1.98, 12.57, 12.28], [0.0, 11.17, 13.67], [1.98, 13.97, 13.67], [0.0, 13.97, 13.67], [1.98, 12.57, 15.07], [1.98, 15.36, 15.07], [0.0, 13.97, 16.46], [1.98, 11.17, 16.46], [0.0, 11.17, 16.46], [1.98, 15.36, 17.86], [1.98, 12.57, 17.86], [0.0, 11.17, 19.26], [1.98, 13.97, 19.26], [0.0, 13.97, 19.26], [1.97, 12.61, 20.72], [1.97, 15.35, 20.68], [3.95, 13.96, 22.04], [1.98, 11.17, 22.1], [0.0, 11.23, 22.12], [1.97, 15.37, 23.52], [1.98, 12.56, 23.64], [0.01, 11.15, 25.09], [1.98, 14.06, 24.87], [0.0, 13.88, 25.14], [1.98, 15.21, 26.47], [0.02, 13.97, 49.11], [1.99, 5.73, 48.94], [0.01, 5.38, 49.15], [0.02, 0.16, 48.62], [3.93, 11.65, 48.45], [1.99, 7.19, 48.15], [0.02, 15.27, 47.98], [1.99, 4.37, 47.67], [1.98, 1.21, 47.41], [1.99, 9.95, 47.18], [1.99, 15.35, 47.38], [0.01, 4.47, 47.18], [1.98, 12.6, 47.1], [3.93, 8.3, 46.24], [0.03, 3.02, 46.16], [0.02, 14.42, 45.96], [2.02, 14.0, 45.94], [0.0, 5.68, 46.0], [1.87, 11.12, 45.77], [0.03, 11.1, 45.73], [0.01, 0.39, 45.69], [1.99, 12.83, 44.49], [2.03, 2.05, 44.51], [3.81, 1.88, 44.45], [1.98, 7.44, 44.49], [0.05, 15.83, 44.43], [2.0, 15.5, 44.39], [2.0, 10.09, 44.16], [1.95, 4.84, 44.17], [0.01, 0.42, 43.19], [1.99, 8.56, 43.16], [0.02, 14.34, 43.03], [3.94, 11.47, 42.92], [0.02, 3.09, 42.92], [0.02, 8.59, 42.8], [1.99, 14.37, 42.67], [0.01, 5.75, 42.64], [1.95, 1.35, 41.59], [2.01, 12.88, 41.55], [2.0, 7.46, 41.45], [0.04, 7.05, 41.42], [1.97, 15.49, 41.37], [3.82, 4.23, 41.36], [2.02, 4.19, 41.34], [1.98, 10.17, 41.3], [0.01, 5.84, 40.04], [0.04, 11.82, 40.0], [1.85, 11.78, 39.98], [0.0, 0.52, 39.97], [2.01, 8.96, 39.92], [0.02, 8.55, 39.89], [0.04, 3.13, 39.8], [3.92, 14.66, 39.75], [1.99, 10.25, 38.69], [0.02, 1.64, 38.67], [1.99, 7.42, 38.54], [1.97, 4.55, 38.42], [2.0, 12.92, 38.42], [1.99, 1.67, 38.3], [0.01, 7.45, 38.17], [1.98, 15.59, 38.15], [3.92, 11.19, 37.1], [0.04, 5.96, 37.05], [0.02, 0.54, 36.95], [2.01, 0.12, 36.92], [3.95, 8.57, 36.88], [1.85, 14.07, 36.87], [0.04, 14.03, 36.85], [0.01, 3.25, 36.8], [1.98, 15.68, 35.54], [2.02, 4.9, 35.5], [3.83, 4.86, 35.48], [1.98, 10.36, 35.47], [0.03, 2.04, 35.42], [2.0, 1.63, 35.4], [2.01, 12.97, 35.3], [1.95, 7.74, 35.25], [0.01, 3.33, 34.2], [1.99, 11.47, 34.17], [0.02, 0.5, 34.04], [3.94, 14.38, 33.93], [0.02, 6.0, 33.93], [0.02, 11.51, 33.81], [1.99, 0.53, 33.68], [0.01, 8.67, 33.65], [1.95, 4.26, 32.6], [2.01, 15.79, 32.55], [2.0, 10.38, 32.45], [0.04, 9.96, 32.43], [1.97, 1.65, 32.38], [3.82, 7.15, 32.37], [2.02, 7.11, 32.38], [1.99, 13.07, 32.27], [0.01, 8.71, 31.11], [0.05, 14.73, 31.02], [1.84, 14.68, 31.01], [0.0, 3.42, 30.88], [2.02, 11.83, 30.88], [0.02, 11.43, 30.81], [0.03, 5.99, 30.87], [3.91, 0.85, 30.73], [1.98, 13.18, 29.7], [0.03, 4.55, 29.58], [1.99, 10.42, 29.44], [1.96, 7.54, 29.64], [2.0, 15.83, 29.45], [1.99, 4.53, 29.2], [0.02, 10.53, 28.94], [1.94, 1.71, 29.05], [3.92, 14.17, 28.26], [0.01, 8.83, 28.13], [3.94, 3.34, 27.97], [2.11, 3.13, 27.83], [0.02, 11.69, 27.73], [1.84, 0.3, 27.89], [0.05, 0.02, 27.75], [0.01, 6.19, 28.12], [2.01, 1.62, 26.53], [1.99, 7.32, 26.51], [3.93, 7.48, 26.97]], "relaxed_positions_A": [[1.98, 4.19, 6.85], [0.0, 16.63, 7.85], [1.98, 2.84, 8.14], [0.0, 2.56, 8.03], [1.97, 1.27, 9.33], [1.97, 4.09, 9.59], [3.95, 2.76, 10.9], [1.98, 16.75, 10.86], [0.0, 0.01, 10.87], [1.98, 4.19, 12.28], [1.98, 1.4, 12.28], [0.0, 0.0, 13.67], [1.98, 2.79, 13.67], [0.0, 2.79, 13.67], [1.98, 1.4, 15.07], [1.98, 4.19, 15.07], [0.0, 2.79, 16.46], [1.98, 0.0, 16.46], [0.0, 0.0, 16.46], [1.98, 4.19, 17.86], [1.98, 1.4, 17.86], [0.0, 0.0, 19.26], [1.98, 2.79, 19.26], [0.0, 2.79, 19.26], [1.97, 1.39, 20.66], [1.97, 4.2, 20.63], [3.95, 2.77, 22.04], [1.97, 16.75, 22.07], [3.95, 16.71, 22.06], [1.97, 4.13, 23.4], [1.97, 1.31, 23.5], [3.93, 0.13, 25.05], [1.97, 2.73, 24.84], [3.94, 2.75, 24.68], [1.96, 4.21, 26.15], [1.98, 9.77, 6.85], [0.0, 5.45, 7.85], [1.98, 8.43, 8.14], [0.0, 8.15, 8.03], [1.97, 6.86, 9.33], [1.97, 9.68, 9.59], [3.95, 8.35, 10.9], [1.98, 5.58, 10.86], [0.0, 5.6, 10.87], [1.98, 9.78, 12.28], [1.98, 6.98, 12.28], [0.0, 5.59, 13.67], [1.98, 8.38, 13.67], [0.0, 8.38, 13.67], [1.98, 6.98, 15.07], [1.98, 9.78, 15.07], [0.0, 8.38, 16.46], [1.98, 5.59, 16.46], [0.0, 5.59, 16.46], [1.98, 9.78, 17.86], [1.98, 6.98, 17.86], [0.0, 5.59, 19.26], [1.98, 8.38, 19.26], [0.0, 8.38, 19.26], [1.97, 6.99, 20.66], [1.98, 9.83, 20.61], [3.95, 8.35, 22.03], [1.97, 5.58, 22.06], [-0.0, 5.57, 22.04], [1.98, 9.64, 23.29], [1.98, 6.92, 23.5], [3.94, 5.35, 24.82], [1.98, 8.43, 24.83], [0.01, 8.16, 24.92], [1.98, 9.99, 25.89], [1.98, 15.36, 6.85], [0.0, 11.04, 7.85], [1.98, 14.02, 8.14], [0.0, 13.74, 8.03], [1.97, 12.44, 9.33], [1.97, 15.26, 9.59], [3.95, 13.93, 10.9], [1.98, 11.17, 10.86], [0.0, 11.18, 10.87], [1.98, 15.36, 12.28], [1.98, 12.57, 12.28], [0.0, 11.17, 13.67], [1.98, 13.97, 13.67], [0.0, 13.97, 13.67], [1.98, 12.57, 15.07], [1.98, 15.36, 15.07], [0.0, 13.97, 16.46], [1.98, 11.17, 16.46], [0.0, 11.17, 16.46], [1.98, 15.36, 17.86], [1.98, 12.57, 17.86], [0.0, 11.17, 19.26], [1.98, 13.97, 19.26], [0.0, 13.97, 19.26], [1.98, 12.61, 20.71], [1.97, 15.35, 20.67], [3.95, 13.95, 22.06], [1.98, 11.17, 22.1], [0.0, 11.23, 22.1], [1.97, 15.36, 23.51], [1.98, 12.56, 23.62], [0.01, 11.16, 25.11], [1.98, 14.05, 24.87], [0.0, 13.88, 25.1], [1.99, 15.19, 26.46], [0.02, 13.98, 49.13], [1.99, 5.75, 48.96], [0.02, 5.39, 49.17], [0.02, 0.18, 48.64], [3.93, 11.66, 48.47], [1.99, 7.2, 48.17], [0.02, 15.28, 48.0], [1.99, 4.39, 47.69], [1.98, 1.23, 47.43], [1.99, 9.97, 47.2], [2.0, 15.36, 47.4], [0.02, 4.48, 47.2], [1.98, 12.62, 47.12], [3.93, 8.32, 46.26], [0.04, 3.04, 46.18], [0.02, 14.43, 45.98], [2.02, 14.01, 45.96], [0.0, 5.7, 46.02], [1.87, 11.13, 45.8], [0.03, 11.11, 45.75], [0.01, 0.4, 45.71], [1.99, 12.84, 44.52], [2.03, 2.07, 44.53], [3.81, 1.89, 44.48], [1.98, 7.46, 44.51], [0.05, 15.84, 44.45], [2.0, 15.51, 44.41], [2.01, 10.1, 44.18], [1.95, 4.85, 44.19], [0.01, 0.43, 43.21], [1.99, 8.57, 43.19], [0.02, 14.36, 43.06], [3.95, 11.48, 42.94], [0.03, 3.1, 42.94], [0.02, 8.61, 42.82], [1.99, 14.39, 42.69], [0.01, 5.77, 42.66], [1.95, 1.36, 41.62], [2.01, 12.89, 41.57], [2.0, 7.48, 41.47], [0.04, 7.06, 41.44], [1.97, 15.5, 41.39], [3.82, 4.25, 41.39], [2.02, 4.2, 41.37], [1.99, 10.19, 41.32], [0.01, 5.86, 40.06], [0.05, 11.84, 40.02], [1.85, 11.79, 40.0], [0.0, 0.54, 39.99], [2.01, 8.98, 39.94], [0.02, 8.56, 39.91], [0.04, 3.15, 39.82], [3.93, 14.68, 39.77], [1.99, 10.27, 38.72], [0.02, 1.65, 38.69], [2.0, 7.43, 38.56], [1.97, 4.56, 38.44], [2.0, 12.94, 38.44], [2.0, 1.69, 38.33], [0.02, 7.47, 38.2], [1.99, 15.61, 38.17], [3.93, 11.2, 37.12], [0.04, 5.97, 37.07], [0.03, 0.56, 36.97], [2.02, 0.14, 36.95], [3.95, 8.58, 36.9], [1.85, 14.08, 36.89], [0.05, 14.04, 36.87], [0.01, 3.27, 36.82], [1.98, 15.69, 35.57], [2.02, 4.92, 35.52], [3.83, 4.87, 35.5], [1.98, 10.37, 35.49], [0.04, 2.06, 35.45], [2.0, 1.64, 35.42], [2.01, 12.98, 35.32], [1.95, 7.76, 35.27], [0.01, 3.35, 34.22], [1.99, 11.49, 34.19], [0.02, 0.51, 34.06], [3.95, 14.4, 33.95], [0.03, 6.02, 33.95], [0.02, 11.52, 33.83], [1.99, 0.55, 33.7], [0.01, 8.69, 33.67], [1.95, 4.28, 32.62], [2.01, 15.81, 32.58], [2.0, 10.39, 32.48], [0.04, 9.98, 32.45], [1.97, 1.66, 32.4], [3.82, 7.16, 32.39], [2.02, 7.12, 32.39], [1.99, 13.09, 32.29], [0.01, 8.73, 31.12], [0.05, 14.75, 31.04], [1.85, 14.69, 31.04], [0.0, 3.42, 30.89], [2.02, 11.84, 30.89], [0.02, 11.44, 30.83], [0.03, 6.01, 30.88], [3.92, 0.86, 30.76], [1.99, 13.2, 29.72], [0.02, 4.57, 29.6], [2.0, 10.42, 29.47], [1.97, 7.56, 29.66], [2.0, 15.84, 29.47], [1.99, 4.53, 29.21], [0.03, 10.53, 28.96], [1.94, 1.73, 29.06], [3.93, 14.19, 28.29], [0.01, 8.84, 28.14], [3.93, 3.37, 27.97], [2.11, 3.15, 27.84], [0.02, 11.69, 27.75], [1.85, 0.31, 27.91], [0.05, 0.02, 27.76], [0.01, 6.2, 28.12], [2.01, 1.62, 26.53], [1.99, 7.33, 26.51], [3.95, 7.49, 26.98]], "largest_force_eV_per_A": 0.075}, "notes_on_the_results": {"warnings": ["KMgF₃'s bare levels, and so the dipole, are those of its partly filled plane, and may be far from a real surface's. So may the line-up, where the crystals hardly bond.", "BaTi₂O₅'s bare levels, and so the dipole, are those of its partly filled plane, and may be far from a real surface's. So may the line-up, where the crystals hardly bond."]}, "run_times": ["structure search with the learned potential PET-MAD and D3 (225 atoms): 1,532 s on 16 vCPUs (AMD EPYC).", "r²SCAN+rVV10 potentials and edges of a bulk crystal in our DFT code, 2 runs (5 to 24 atoms): 4 to 16 s each on 16 vCPUs (AMD EPYC).", "HSE06 band edges of a bulk crystal in our DFT code (5 atoms): 8 s on 16 vCPUs (Intel Xeon).", "HSE06 band edges of a bulk crystal in our DFT code (24 atoms): 11 s on 60 vCPUs (AMD EPYC).", "r²SCAN+rVV10 relaxation of a slab in our DFT code, 7 runs (105 to 225 atoms): 111 to 1,130 s each on 16 vCPUs (AMD EPYC, Intel Xeon).", "r²SCAN+rVV10 single point of a slab in our DFT code, 7 runs (105 to 225 atoms): 64 to 453 s each on 16 vCPUs (AMD EPYC)."]}